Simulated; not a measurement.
{"series": "Local modes of Sn_In–H_i(0) across hosts", "what_changes": "the host", "about": "These values are gathered from the members' own records, and the series may have further members that aren't given here. A pair of members is compared in the methods that have both. The methods disagree on it if two put it in opposite orders, each by more than any stated margin, and it's otherwise too close to tell if one is within that margin. Signs are counted likewise. A percentage is null where the mean size is within the margin. Agreement between methods doesn't show that they're right.", "quantities": [{"quantity": "the harmonic wavenumber of the highest local vibrational mode of the defect's light atoms and their neighbours, in cm⁻¹", "methods_and_checks": ["Plane-wave PAW DFT in VASP, by finite displacements, in cells of 64 to 224 sites. Each method relaxes the defect itself, on one fixed lattice. A mode counts as local only outside the host's phonon bands, so a defect with none may still vibrate faster than one whose mode lies in a gap between them. Another method's value is for the mode that is highest in r²SCAN, though it may not be that method's own highest. It's r²SCAN's value times their ratio, which may be from a smaller cell or fewer k-points. A small v is a vacancy. For modes of H, r²SCAN passed a check against 43 measured lines, mostly stretches, in Si, Ge, III–V and II–VI compounds and oxides. Taking the anharmonic fundamental where one is given, it was 3.3% off on average and 12% at worst, and its changes between defects in one host were 15% off, with the right sign in all 61 that were over 3%. Ten of those stretches have only a harmonic value, which was 5% too high on average. With the same anharmonic shifts, HSE06 was about 4% off (mostly too high), PBEsol 6% (mostly too low) and RPBE 3%."], "members": [{"member": "In₀.₅Ga₀.₅As, with In and Ga in alternate (001) planes (the real alloy is mostly random)", "note": "In r²SCAN it lies 437% above the host's phonon bands. The light atom with the largest share is H (99%), which is nearest to Sn at 1.83 Å.", "r²SCAN": 1436.0, "HSE06": 1422.0, "PBEsol": 1349.0, "RPBE": 1376.0}, {"member": "zinc-blende InP", "note": "In r²SCAN it lies 549% above the host's phonon bands. The light atom with the largest share is H (97%), which is nearest to P at 1.44 Å.", "r²SCAN": 2216.0, "HSE06": 2234.0, "PBEsol": 2069.0, "RPBE": 2129.0}], "agreement": {"margin": 10.0, "all methods": {"on_each_member's_sign": {"agree": 2, "disagree": 0}, "on_each_pair's_order": {"agree": 1, "disagree": 0}}, "HSE06 against r²SCAN": {"on_each_member's_sign": {"agree": 2, "disagree": 0}, "on_each_pair's_order": {"agree": 1, "disagree": 0}, "mean_difference": 2.0, "mean_absolute_difference_as_percent_of_the_mean_size": 0.9, "mean_absolute_difference_in_changes_between_members_as_percent_of_their_mean_size": 4.1}, "PBEsol against r²SCAN": {"on_each_member's_sign": {"agree": 2, "disagree": 0}, "on_each_pair's_order": {"agree": 1, "disagree": 0}, "mean_difference": -117.0, "mean_absolute_difference_as_percent_of_the_mean_size": 6.4, "mean_absolute_difference_in_changes_between_members_as_percent_of_their_mean_size": 7.7}, "RPBE against r²SCAN": {"on_each_member's_sign": {"agree": 2, "disagree": 0}, "on_each_pair's_order": {"agree": 1, "disagree": 0}, "mean_difference": -73.5, "mean_absolute_difference_as_percent_of_the_mean_size": 4.0, "mean_absolute_difference_in_changes_between_members_as_percent_of_their_mean_size": 3.5}}}]}